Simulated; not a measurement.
{"formula": "Cu3Sc4Te8", "space_group": "Imm2", "property": "orbital make-up of the electronic states", "method": {"name": "r²SCAN+rVV10, with Löwdin's projections of the states", "program": "our DFT code", "known_error": "In our tests on 61 crystals, our DFT code and VASP agreed within 0.05 eV on a centre and 1 point on a share nine times in ten, but another choice of orbitals often changes a share by 10 to 60% of itself, and typically moves a centre by 0.1 eV, or by 0.3 for an early metal's d and 0.7 for a metal's p."}, "notes": ["Our DFT code projects the states on free atoms' orbitals, made orthogonal by Löwdin's method, and our own script averages over energy, so counts and shares are approximate.", "A shell's centre is the mean energy of the middle 80% of its filled states, over all its element's atoms, and its marks are the means around their 10% and 90% points. Its count includes its share of the bonds, so a formally empty shell has one too.", "Energies are from the Fermi level, and states are counted down to −12 eV, or −17 for Sc 3d, Te 5s and Te 5p. A shell may have gaps between its marks, so its centre is a mean and needn't be a level. Weight in a distant band can pull a mark far out, and the centre too.", "Densities of states are of both spins, and are converged to about 5%, except beside narrow peaks and in dips. Those at the Fermi level are averaged over about 0.1 eV, so beside a steep edge they take in its tail.", "The rest of the states lies in shells that aren't named, such as most elements' outer s, or in no orbital, as between the atoms. Most metals' empty p shells aren't projected on, so their neighbours' counts and shares take in part of that weight.", "The d shell of Sc is wide enough to take in part of the neighbours' states, so its weight in the filled states and at the Fermi level can be too high.", "These states are calculated without spin–orbit coupling, which would split Te 5p."], "structure": {"cell": {"a": 8.338, "b": 8.377, "c": 11.595}, "sites": [["Cu", "2a", 0, 0, 0], ["Cu", "2a", 0, 0, 0.2233], ["Cu", "2b", 0, 0.5, 0.4747], ["Sc", "4c", 0.2373, 0, 0.6005], ["Sc", "4d", 0, 0.2629, 0.8482], ["Te", "4c", 0.2424, 0, 0.8552], ["Te", "4c", 0.2507, 0, 0.3521], ["Te", "4d", 0, 0.249, 0.6008], ["Te", "4d", 0, 0.2666, 0.1096]], "relaxed_in": "r²SCAN+rVV10", "starting_structure": "a guess, made by putting other elements into another crystal's structure, and relaxing or resizing it with learned potentials"}, "values": {"filled_shells": {"Cu 3d": {"electrons_per_atom": 9.8, "centre_eV": -2.36, "lower_mark_eV": -3.6, "upper_mark_eV": -1.0}, "Sc 3d": {"electrons_per_atom": 1.7, "centre_eV": -2.12, "lower_mark_eV": null, "upper_mark_eV": -0.7}, "Te 5s": {"electrons_per_atom": 1.8, "centre_eV": -10.94, "lower_mark_eV": -11.6, "upper_mark_eV": -9.1}, "Te 5p": {"electrons_per_atom": 4.7, "centre_eV": -2.49, "lower_mark_eV": -4.4, "upper_mark_eV": -0.8}}, "states_at_the_fermi_level_per_eV_per_atom": 0.24, "mean_states_per_eV_per_atom_in_ranges_from_the_fermi_level": {"−1.5 to 0 eV": 0.86, "−0.3 to 0 eV": 0.32, "0 to 0.3 eV": 0.17, "0 to 1.5 eV": 0.18}, "shares_at_the_fermi_level_percent": {"Te 5p": 67, "Cu 3d": 17, "Sc 3d": 12, "Te 5s": 1, "the rest": 3}, "states_at_the_fermi_level_per_eV_per_atom_of_its_element": {"Cu 3d": 0.2, "Sc 3d": 0.11, "Te 5s": 0.003, "Te 5p": 0.3}}, "ground_state": {"method": "r²SCAN+rVV10", "program": "our DFT code", "energy_above_hull_meV_per_atom": 9, "magnetic_order": "none"}, "notes_on_the_results": {"notes": ["Part of Sc 3d lies far down, among the s bands, which pull its lower mark down to −6.9 eV, so that isn't given as a value.", "Within 1.5 eV of the Fermi level the density of states, per eV and atom and averaged over about 0.1 eV, is highest (1.40) at the lower end of that range. Within 1.5 eV of the Fermi level it is lowest (0.013) at +0.60 eV."]}, "run_times": {"this_property": ["Our DFT code, r²SCAN+rVV10 single point with density of states (15 atoms, 6×6×6 k-mesh, 11×11×11 k-mesh for the density of states): 3.5 min on 16 vCPUs (AMD EPYC)."]}}